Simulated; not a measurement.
{"formula": "La3ONTe2", "space_group": "Pnma", "property": "Bader charges", "method": {"name": "r²SCAN+rVV10, with Bader's analysis of the density", "program": "our DFT code", "known_error": "In our tests on over 100 crystals, our DFT code's and VASP's mean charges of an element differed by 0.01 e in the median, and by about 0.3 e at most, in perchlorates, where our DFT code's match a calculation with all the electrons."}, "notes": ["Sites are numbered by element in the order of the structure's list, and are given only where an element's atoms differ by 0.05 e or more.", "A Bader charge is not an oxidation state: in a salt it's usually smaller, and in an alloy it also counts how the atoms share the space.", "Our own script averages the atoms' charges, and gives any maximum of the density on a bond between two like atoms of a non-metal or metalloid to those atoms.", "The values leave out spin–orbit coupling.", "The remaining notes are on the crystal's structure and ground state.", "The gap in r²SCAN+rVV10 is typically 20 to 30% too narrow, by our tests.", "With spin–orbit coupling a gap in r²SCAN+rVV10 is usually too narrow, so it needn't be nearer the real one than the gap without."], "caution": "The crystal's structure or ground state is in some doubt; see the notes after the results.", "values": {"mean_charges_e": {"La": 1.87, "O": -1.35, "N": -1.7, "Te": -1.28}, "charges_of_unlike_sites_e": {"La1": 1.99, "La2": 1.9, "La3": 1.72}, "mean_basin_volumes_Å3": {"La": 21.9, "O": 13.8, "N": 17.6, "Te": 45.6}}, "structure": {"cell": {"a": 13.969, "b": 4.268, "c": 12.632}, "sites": [["La", "4c", 0.0261, 0.25, 0.1214], ["La", "4c", 0.1908, 0.25, 0.8502], ["La", "4c", 0.3941, 0.25, 0.1116], ["O", "4c", 0.0413, 0.25, 0.9321], ["N", "4c", 0.3708, 0.25, 0.2862], ["Te", "4c", 0.2749, 0.25, 0.5721], ["Te", "4c", 0.4351, 0.25, 0.8453]], "relaxed_in": "r²SCAN+rVV10", "starting_structure": "a guess, made by putting other elements into another crystal's structure, and relaxing or resizing it with learned potentials"}, "ground_state": {"method": "r²SCAN+rVV10", "program": "our DFT code", "energy_above_hull_meV_per_atom": 12, "magnetic_order": "none"}, "notes_on_the_results": {"notes": ["The remaining notes are on the crystal's structure and ground state.", "The ground state's band edges weren't searched for again with spin–orbit coupling, so its gap with that may be too wide."]}, "run_times": {"this_property": ["Our DFT code, r²SCAN+rVV10 single point with Bader charges (28 atoms, 81 k-points): 35 s on 16 vCPUs (AMD EPYC)."]}}